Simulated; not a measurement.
{"formula": "B4TeO8", "space_group": "C2/c", "property": "phonon spectrum", "method": {"name": "harmonic phonons by finite displacements in r²SCAN", "program": "The DFT code for the forces and phonopy 4.13 for the interpolation, with our own scripts for the force constants and sums", "known_error": "In our tests of r²SCAN on insulators without moments, the highest optical frequency at Γ, without any longitudinal shift, was typically 1.3% from the measured one (91 crystals) and the entropy at 298 K 1.2% (62), with nine in ten within about 6 and 4%, but one soft polar mode was 30% too low."}, "notes": ["The force constants are from frozen waves at 6 distinct wavevectors, on a superlattice that is at least 8 Å across.", "The LO–TO splitting is from Born charges and ε∞ found by perturbation theory with r²SCAN.", "The optical frequencies at Γ are without the shift of the longitudinal modes.", "On a superlattice under 10 Å across the displacements may be off by 5% or more, since it has few of the long waves on which they rest.", "The sums over the modes are given whether or not the crystal survives to each temperature, and leave out anharmonicity and thermal expansion.", "An instability between the calculated wavevectors could be missed, as could a weak one to a uniform strain.", "The Debye temperature is that of a Debye spectrum with the same mean frequency, and can lie far from the usual one, which rests on the sound waves.", "The dispersion's lines are in the reciprocal axes of the conventional cell, and run from Γ up to the wave that doubles the primitive cell. A point with * is interpolated, which is least sure for the lowest branches, and can make a real mode imaginary. At ζ = 0 the longitudinal modes have their shift for that direction. On a superlattice under 10 Å across, a low mode with * can be off by half or more, as one was in our test of HfVGe.", "Wavevectors q are in the reciprocal axes of the conventional cell.", "The values leave out spin–orbit coupling.", "The remaining notes are on the crystal's structure and ground state.", "The gap in r²SCAN is typically 20 to 30% too narrow, by our tests."], "values": {"has_imaginary_modes": false, "highest_frequency_cm-1": 1342, "optical_frequencies_at_gamma_cm-1": [86, 93, 125, 147, 185, 204, 208, 216, 244, 252, 262, 275, 330, 330, 331, 343, 344, 372, 375, 403, 406, 415, 434, 448, 465, 474, 477, 504, 529, 530, 535, 565, 578, 595, 638, 638, 640, 660, 667, 695, 699, 718, 721, 732, 747, 760, 787, 804, 816, 820, 826, 841, 861, 869, 886, 903, 910, 913, 917, 934, 951, 953, 985, 1018, 1049, 1051, 1063, 1089, 1113, 1139, 1151, 1172, 1202, 1202, 1213], "highest_longitudinal_frequency_at_gamma_cm-1": 1342, "frequencies_at_zone_boundary_cm-1": {"q = (1/2, 1/2, 0)": [60, 84, 119, 138, 142, 169, 213, 230, 233, 246, 254, 260, 268, 272, 284, 307, 310, 328, 357, 365, 384, 393, 430, 437, 450, 452, 460, 474, 482, 482, 499, 504, 525, 527, 554, 556, 599, 606, 638, 644, 649, 658, 662, 665, 680, 684, 706, 713, 754, 757, 779, 784, 830, 848, 856, 857, 864, 867, 900, 901, 924, 931, 939, 961, 969, 974, 1010, 1014, 1038, 1043, 1175, 1182, 1191, 1200, 1214, 1217, 1263, 1311], "q = (1, 0, 0)": [73, 82, 107, 116, 131, 136, 157, 188, 192, 193, 219, 222, 234, 267, 323, 326, 333, 338, 344, 344, 349, 356, 404, 405, 416, 439, 444, 446, 482, 483, 523, 526, 530, 540, 572, 575, 591, 635, 635, 662, 675, 677, 684, 712, 714, 723, 727, 759, 778, 787, 798, 815, 820, 824, 826, 859, 873, 892, 908, 917, 922, 947, 954, 968, 969, 1007, 1017, 1041, 1059, 1073, 1088, 1104, 1150, 1179, 1202, 1204, 1224, 1254], "q = (1/2, 1/2, 1/2)": [83, 85, 126, 132, 140, 160, 173, 201, 206, 222, 250, 253, 287, 299, 321, 331, 343, 358, 363, 371, 379, 384, 415, 418, 424, 458, 458, 470, 478, 479, 518, 518, 520, 522, 559, 571, 577, 583, 640, 644, 649, 651, 668, 682, 686, 690, 703, 717, 734, 743, 801, 806, 811, 812, 847, 862, 877, 895, 900, 905, 919, 932, 942, 954, 962, 970, 1015, 1017, 1041, 1043, 1165, 1171, 1189, 1204, 1231, 1250, 1251, 1282], "q = (0, 0, 1/2)": [88, 88, 98, 98, 157, 157, 190, 190, 201, 201, 225, 225, 256, 256, 279, 279, 312, 312, 323, 323, 348, 348, 429, 429, 440, 440, 456, 456, 479, 479, 517, 517, 548, 548, 575, 575, 606, 606, 643, 643, 678, 678, 685, 685, 723, 723, 740, 740, 797, 797, 823, 823, 828, 828, 840, 840, 892, 892, 899, 899, 922, 922, 936, 936, 1001, 1001, 1036, 1036, 1066, 1066, 1097, 1097, 1168, 1168, 1177, 1177, 1249, 1249], "q = (1, 0, 1/2)": [91, 91, 101, 101, 128, 128, 199, 199, 212, 212, 228, 228, 252, 252, 282, 282, 303, 303, 314, 314, 365, 365, 418, 418, 442, 442, 461, 461, 481, 481, 515, 515, 548, 548, 579, 579, 609, 609, 644, 644, 667, 667, 688, 688, 724, 724, 759, 759, 782, 782, 804, 804, 822, 822, 848, 848, 884, 884, 903, 903, 928, 928, 961, 961, 984, 984, 1039, 1039, 1083, 1083, 1105, 1105, 1159, 1159, 1179, 1179, 1219, 1219]}, "dispersion_cm-1": {"(ζ, 0, 0)": {"ζ = 0": [0, 0, 0, 93, 110, 125, 147, 185, 204, 208, 244, 249, 252, 262, 307, 330, 330, 331, 343, 346, 372, 375, 406, 413, 415, 434, 448, 467, 474, 477, 506, 529, 530, 535, 565, 578, 595, 638, 638, 640, 665, 667, 699, 707, 718, 721, 732, 747, 779, 787, 804, 818, 820, 826, 841, 861, 869, 903, 910, 913, 917, 934, 950, 953, 985, 1005, 1018, 1049, 1063, 1073, 1089, 1113, 1149, 1172, 1202, 1202, 1213, 1254], "ζ = 1/2*": [53, 57, 94, 98, 106, 136, 158, 171, 199, 202, 213, 246, 260, 265, 311, 325, 328, 330, 348, 349, 362, 363, 405, 409, 414, 440, 444, 458, 475, 479, 518, 526, 529, 538, 569, 575, 593, 636, 639, 649, 670, 671, 693, 710, 716, 722, 729, 752, 778, 787, 800, 819, 819, 826, 831, 860, 871, 896, 908, 916, 921, 948, 949, 953, 982, 1006, 1018, 1044, 1062, 1073, 1089, 1108, 1150, 1176, 1202, 1203, 1219, 1254], "ζ = 1": [73, 82, 107, 116, 131, 136, 157, 188, 192, 193, 219, 222, 234, 267, 323, 326, 333, 338, 344, 344, 349, 356, 404, 405, 416, 439, 444, 446, 482, 483, 523, 526, 530, 540, 572, 575, 591, 635, 635, 662, 675, 677, 684, 712, 714, 723, 727, 759, 778, 787, 798, 815, 820, 824, 826, 859, 873, 892, 908, 917, 922, 947, 954, 968, 969, 1007, 1017, 1041, 1059, 1073, 1088, 1104, 1150, 1179, 1202, 1204, 1224, 1254]}, "(0, ζ, 0)": {"ζ = 0": [0, 0, 0, 86, 93, 125, 147, 199, 204, 208, 216, 244, 253, 262, 275, 330, 331, 338, 343, 344, 372, 376, 403, 407, 415, 434, 448, 465, 474, 477, 504, 529, 531, 535, 565, 578, 602, 638, 640, 648, 660, 667, 695, 699, 718, 721, 732, 752, 760, 787, 804, 816, 826, 841, 861, 869, 886, 892, 903, 910, 913, 917, 951, 952, 953, 985, 1018, 1051, 1060, 1063, 1089, 1130, 1139, 1151, 1172, 1202, 1202, 1342], "ζ = 1/2*": [60, 83, 123, 135, 142, 168, 217, 226, 236, 243, 249, 257, 264, 280, 293, 307, 307, 325, 362, 365, 380, 394, 427, 439, 448, 452, 463, 474, 477, 485, 501, 504, 524, 528, 550, 559, 602, 603, 634, 648, 653, 653, 660, 665, 676, 692, 707, 708, 751, 759, 777, 787, 831, 847, 854, 859, 863, 867, 897, 904, 925, 928, 947, 954, 971, 973, 1011, 1013, 1037, 1044, 1175, 1185, 1186, 1203, 1214, 1218, 1262, 1311], "ζ = 1": [73, 82, 107, 116, 131, 136, 157, 188, 192, 193, 219, 222, 234, 267, 323, 326, 333, 338, 344, 344, 349, 356, 404, 405, 416, 439, 444, 446, 482, 483, 523, 526, 530, 540, 572, 575, 591, 635, 635, 662, 675, 677, 684, 712, 714, 723, 727, 759, 778, 787, 798, 815, 820, 824, 826, 859, 873, 892, 908, 917, 922, 947, 954, 968, 969, 1007, 1017, 1041, 1059, 1073, 1088, 1104, 1150, 1179, 1202, 1204, 1224, 1254]}, "(0, 0, ζ)": {"ζ = 0": [0, 0, 0, 93, 110, 125, 147, 185, 204, 208, 231, 244, 252, 262, 282, 330, 330, 331, 343, 347, 372, 375, 403, 406, 415, 434, 448, 466, 474, 477, 529, 530, 530, 535, 565, 578, 595, 638, 639, 640, 660, 667, 699, 699, 718, 721, 732, 747, 787, 804, 816, 820, 826, 836, 841, 861, 869, 887, 903, 910, 913, 921, 934, 953, 985, 1003, 1018, 1049, 1054, 1063, 1089, 1113, 1151, 1172, 1202, 1202, 1213, 1262], "ζ = 1/4*": [55, 56, 83, 95, 122, 147, 158, 187, 200, 214, 231, 238, 247, 261, 288, 295, 325, 327, 332, 339, 345, 364, 417, 420, 433, 438, 443, 461, 477, 490, 516, 523, 535, 545, 571, 577, 598, 621, 640, 646, 667, 670, 694, 695, 721, 722, 732, 746, 790, 803, 819, 823, 825, 833, 836, 852, 876, 891, 901, 909, 918, 920, 933, 947, 990, 1004, 1025, 1043, 1058, 1067, 1090, 1108, 1156, 1171, 1186, 1193, 1232, 1259], "ζ = 1/2": [88, 88, 98, 98, 157, 157, 190, 190, 201, 201, 225, 225, 256, 256, 279, 279, 312, 312, 323, 323, 348, 348, 429, 429, 440, 440, 456, 456, 479, 479, 517, 517, 548, 548, 575, 575, 606, 606, 643, 643, 678, 678, 685, 685, 723, 723, 740, 740, 797, 797, 823, 823, 828, 828, 840, 840, 892, 892, 899, 899, 922, 922, 936, 936, 1001, 1001, 1036, 1036, 1066, 1066, 1097, 1097, 1168, 1168, 1177, 1177, 1249, 1249]}}, "density_of_states": {"bin_width_cm-1": 100, "percent_of_modes": [3, 7, 10, 9, 10, 9, 10, 8, 10, 9, 6, 6, 4, 0]}, "mean_frequency_cm-1": 635, "mean_frequency_by_element_cm-1": {"B": 840, "Te": 166, "O": 592}, "debye_temperature_of_the_mean_frequency_K": 1219, "widest_gap_cm-1": 0, "zero_point_energy_meV_per_atom": 118.2, "vibrational_free_energy_meV_per_atom": {"50 K": 118, "100 K": 118, "200 K": 114, "298 K": 106, "600 K": 55, "1000 K": -60}, "vibrational_entropy_J_per_K_mol_atoms": {"50 K": 0.5, "100 K": 1.9, "200 K": 5.8, "298 K": 10.1, "600 K": 21.8, "1000 K": 32.8}, "isochoric_heat_capacity_J_per_K_mol_atoms": {"50 K": 1.1, "100 K": 3.4, "200 K": 8.5, "298 K": 12.9, "600 K": 20.1, "1000 K": 22.9}, "isochoric_specific_heat_at_298_K_J_per_g_K": 0.561, "mean_on_site_force_constant_N_per_m": {"B": 502, "Te": 359, "O": 406}, "rms_displacement_along_one_axis_at_298_K_Å": {"B": 0.061, "Te": 0.069, "O": 0.066}, "rms_displacement_along_one_axis_at_0_K_Å": {"B": 0.049, "Te": 0.033, "O": 0.049}, "rms_displacement_by_axis_at_298_K_Å": {"B": {"a": 0.063, "b": 0.058, "c": 0.064}, "Te": {"a": 0.084, "b": 0.06, "c": 0.074}, "O": {"a": 0.068, "b": 0.066, "c": 0.066}}}, "structure": {"cell": {"a": 15.735, "b": 4.236, "c": 7.444, "beta": 114.77}, "sites": [["B", "8f", 0.1409, 0.1788, 0.492], ["B", "8f", 0.1958, 0.3037, 0.1996], ["Te", "4e", 0, 0.5466, 0.25], ["O", "8f", 0.0487, 0.2698, 0.4795], ["O", "8f", 0.1315, 0.3076, 0.2986], ["O", "8f", 0.1583, 0.1475, 0.0151], ["O", "8f", 0.2158, 0.3544, 0.6646]], "relaxed_in": "r²SCAN", "starting_structure": "a guess, made by putting other elements into another crystal's structure, and relaxing or resizing it with learned potentials"}, "ground_state": {"method": "r²SCAN", "program": "dft", "energy_above_hull_meV_per_atom": 11, "magnetic_order": "none"}, "notes_on_the_results": {"notes": ["The zone's boundary is listed only where a wave doubles the cell. The softest mode there has 96% of its kinetic energy on Te, and moves the atoms mostly along c. Te moves furthest.", "The spectrum has no gap wider than 6 cm⁻¹."]}, "run_times": {"this_property": ["r²SCAN single point, 181 runs: from 6 s (26 atoms, 64 k-points) to 22 s (52 atoms, 32 k-points) on 16 vCPUs, summing to 45 min.", "r²SCAN DFPT permittivity and Born charges with their ground state (26 atoms, 48 k-points, further k-points of its own for the field's response): 14 s on 16 vCPUs (AMD EPYC).", "phonopy, phonon spectrum and thermal properties from given force constants (26 atoms): 16 s on 4 vCPUs (AMD EPYC).", "phonopy, phonon density of states from given force constants (26 atoms): 8 s on 4 vCPUs (AMD EPYC).", "phonopy, phonon dispersion from given force constants (26 atoms): 2 s on 4 vCPUs (AMD EPYC).", "Together these used 12 vCPU-hours."]}}